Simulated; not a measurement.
{"what": "One F atom of 25 eV hits a monolayer of MoS₂, along the normal, as an ion from a plasma would", "aimed_at": "a point 0.1 Å from the highest Mo atom", "series": "Other records change one of the energy, the projectile, the angle, the aim and the surface.", "method": "Born–Oppenheimer dynamics on r²SCAN forces from plane-wave PAW DFT in VASP, at a cutoff of 400 eV, with the PAW files S_GW, Mo_sv_GW and F_GW_new, the Γ point, Gaussian smearing of 0.08 eV and no dipole correction. Our script moved the atoms by velocity Verlet, with a varying time step. The slab was relaxed in r²SCAN, to forces of 0.01 eV/Å, and starts at rest, with no thermal or zero-point motion. The F arrives as a neutral atom with 25 eV far from the surface, and stands for an ion that has been neutralised on its way in. It starts spin-polarised, and the total spin is free to change. Atoms over 7.1 Å to the side of the first contact have a weak friction, which takes up what would have spread sideways, unless the projectile has touched them or they're off their sites. Spin-polarised states are tried as atoms come loose. They're also tried every 70 steps while a bond is broken. From 147 fs on, up to 32 more trials come every four steps while a recoil of B, C, N, O, S, Se, Mo or W that has been torn from its bonds has no moment, or has come back with a high spin (when a lower one is tried), and up to 20 of them every ten steps while a bond is broken and there's no spin. A torn recoil counts as loose. If a trial's state is lower, and the atom or group that gains the moment is loose, that gets the difference back as motion, having been pulled back by too high a state. Otherwise the difference is lost. Whatever comes clear of the slab is taken out of the cell, and its energy is corrected for the rest of its way by calculating it and the slab apart. The run ends 60 fs after the last atom had 1 eV or was on its way out, or at a limit of time or steps. It goes on for up to 510 fs after the hardest collision while a halogen, or a projectile heavier than He, is driven in and most of the energy is potential, since it may then rebound. This one first stopped at 214 fs, and was continued in case a displaced atom had been slow only at its turning point. If a bond has changed, or the slab has gained or lost an atom, it's then relaxed with its back held, which is a sudden quench. Any fall to another spin state that VASP made by itself, between trials, counts in the total's error.", "surface": "The sheet has the bulk crystal's lattice, and hangs free. For this impact it was repeated sideways, to 2.25 times the area. The cell is Mo₃₆S₇₂, over 314 Å², and 3.1 Å thick.", "known_errors": "This is one trajectory, and no yield or mean. The first collision changes smoothly with the aim and the energy, but what leaves and what damage stays can change wholly with a shift of a few tenths of an Å, as a real surface's vibrations would bring. The surface is undamaged, where one under a plasma is soon disordered. The electrons stay in their ground state, so an ion's neutralisation energy and any heating of the electrons are left out. Along the part of its path that lies no more than 1 Å outside the slab, Lindhard and Scharff's formula puts the projectile's loss to them at 1.2 eV (5% of its energy), which is only a rough guide for so slow an atom. The usual cells' sizes and frictions were tested with the learned potential NEP89 and a ZBL repulsion, on 780 impacts of Ar at 25 to 75 eV on 13 surfaces, against cells of about 800 to 1,500 atoms, which for the amorphous ones were wider but no deeper. The projectile's fate was the same in 97%, and the energy that it kept differed by a mean 0.4% of the impact's. Where either cell lost an atom off its top, both lost as many in about 70%. The counts of broken bonds differed by 28% of their mean. The sheet has no substrate, which would stiffen it, and could catch or send back what passes through. This sort of impact hasn't been checked against measurements.", "depths": "Depths count down from the host's top, which is the highest atom of its own elements in the slab at rest, outside any loose molecule, and are negative above that. Bonds are judged by distance.", "first_atoms_near_the_line_of_flight_in_r²SCAN": [{"atom": "S", "depth_Å": 0.0, "off_the_line_by_Å": 1.77, "bonded_to": "3 Mo", "its_shortest_bond_Å": 2.4, "Bader_charge_e": -0.65}, {"atom": "S", "depth_Å": 0.0, "off_the_line_by_Å": 1.8, "bonded_to": "3 Mo", "its_shortest_bond_Å": 2.4, "Bader_charge_e": -0.65}, {"atom": "S", "depth_Å": 0.0, "off_the_line_by_Å": 1.93, "bonded_to": "3 Mo", "its_shortest_bond_Å": 2.4, "Bader_charge_e": -0.65}, {"atom": "Mo", "depth_Å": 1.56, "off_the_line_by_Å": 0.1, "bonded_to": "6 S", "its_shortest_bond_Å": 2.4, "Bader_charge_e": 1.29}], "outcome_in_r²SCAN": "The F is reflected, and keeps 6.64 eV (26.6% of its energy). Nothing else leaves within 688 fs. No bond is left broken or new.", "the_trajectory_in_r²SCAN": {"fs": 688, "steps": 239, "the_projectile's_greatest_depth_Å": 0.34, "its_closest_approaches_Å": {"Mo": 1.29, "S": 1.78}, "falls_to_a_lower_electronic_state": ["0.06 eV at 456 fs", "0.10 eV at 473 fs, to a lower spin"], "what_came_clear": [{"what": "F", "through": "the top", "clear_after_fs": 68, "kinetic_energy_far_away_eV": 6.64, "degrees_from_the_normal": 18, "turned_by_degrees": 162, "cost_of_the_rest_of_its_way_when_taken_out_eV": 0.52}], "greatest_kinetic_energy_of_one_of_the_slab's_atoms_eV": {"S": {"in_the_trajectory": 2.51, "from_a_head-on_collision_of_two_free_atoms": 23.36}, "Mo": {"in_the_trajectory": 8.87, "from_a_head-on_collision_of_two_free_atoms": 13.8}}, "where_the_energy_is_at_the_end_eV": {"the_motion_of_all_that_left": 6.64, "the_motion_of_all_that_stayed": 7.04, "potential_energy": 7.04, "taken_up_by_friction": 3.57, "lost_in_changes_of_electronic_state": 0.23, "lost_by_the_total's_error": 0.47}, "some_steps": {"columns": ["fs", "the projectile's depth, Å", "its kinetic energy, eV", "its nearest atom, Å", "the slab's kinetic energy, eV", "the potential energy, eV"], "rows": [[0.6, -2.76, 25.47, "S 3.28", 0.0, -0.47], [4.5, -2.13, 25.56, "S 2.77", 0.0, -0.57], [8.4, -1.5, 25.29, "S 2.32", 0.0, -0.34], [12.4, -0.87, 23.3, "S 1.96", 0.02, 1.65], [16.6, -0.25, 19.04, "S 1.78", 0.36, 5.56], [22.2, 0.32, 1.25, "Mo 1.29", 4.29, 19.57], [25.1, 0.28, 2.56, "Mo 1.42", 10.31, 12.05], [32.8, -0.34, 8.47, "S 2.08", 12.48, 4.06], [39.5, -0.95, 8.49, "S 2.35", 9.53, 6.99], [46.4, -1.56, 8.11, "S 2.65", 8.24, 8.67], [60.6, -2.77, 7.33, "S 3.22", 7.11, 10.58], [68.0, -3.37, 7.16, "S 3.53", 5.87, 11.98], [108.8, null, null, null, 7.62, 10.59], [653.6, null, null, null, 5.98, 8.44]]}}, "the_hardest_collision": {"about": "The step with the greatest force on the projectile, before anything had left. Its potential energy counts from the slab at rest and the projectile far away, and is a single point in each method on r²SCAN's structures.", "fs": 22.2, "depth_Å": 0.32, "nearest_atom": "Mo", "distance_Å": 1.29, "r²SCAN_force_eV_per_Å": 65.8, "the_projectile's_kinetic_energy_eV": 1.25, "potential_energy_eV": {"r²SCAN": 19.57, "r²SCAN+rVV10": 19.46, "PBEsol": 18.33, "RPBE": 20.02}, "the_methods'_spread": "1.69 eV, which is 7% of the impact's energy"}, "starting_structure": {"about": "36 atoms at and beneath the first contact, relaxed in r²SCAN. All places are in Cartesian Å, with x and y from the aim, and z from the host's top. The line of flight crosses x = y = 0 at z = -1.56.", "cell": [[-19.039, 0.0, 0.0], [-9.52, -16.488, 0.0], [0.0, 0.0, 17.1]], "r²SCAN_gap_on_these_k-points_eV": 1.78, "atoms": ["S 1.49 -0.95 0.00", "S -0.09 1.80 0.00", "S -1.68 -0.95 0.00", "S 3.08 1.80 0.00", "S -0.09 -3.70 0.00", "S -3.27 1.80 0.00", "S 4.67 -0.95 0.00", "S 1.49 4.55 0.00", "S 3.08 -3.70 0.00", "S -1.68 4.55 0.00", "S -3.27 -3.70 0.00", "S -4.85 -0.95 0.00", "Mo -0.09 -0.03 -1.56", "Mo 3.08 -0.03 -1.56", "Mo 1.49 2.71 -1.56", "Mo 1.49 -2.78 -1.56", "Mo -1.68 2.71 -1.56", "Mo -1.68 -2.78 -1.56", "Mo -3.27 -0.03 -1.56", "Mo 4.67 2.71 -1.56", "Mo 4.67 -2.78 -1.56", "Mo -0.09 5.46 -1.56", "Mo -0.09 -5.53 -1.56", "Mo -4.85 2.71 -1.56", "S 1.49 -0.95 -3.11", "S -0.09 1.80 -3.11", "S -1.68 -0.95 -3.11", "S 3.08 1.80 -3.11", "S -0.09 -3.70 -3.11", "S -3.27 1.80 -3.11", "S 4.67 -0.95 -3.11", "S 1.49 4.55 -3.11", "S 3.08 -3.70 -3.11", "S -1.68 4.55 -3.11", "S -3.27 -3.70 -3.11", "S -4.85 -0.95 -3.11"]}, "run_times": ["r²SCAN relaxation in VASP (108 atoms): 1,553 s on 32 vCPUs (AMD EPYC).", "single points of a free atom or molecule in VASP, in several spin states (r²SCAN) (1 atoms): 80 s on 16 vCPUs (AMD EPYC).", "a leg of a r²SCAN trajectory in VASP, 18 runs (109 atoms): 5,123 to 12,824 s each on 32 vCPUs (AMD EPYC, Intel Xeon).", "single points in VASP (r²SCAN, r²SCAN+rVV10, PBEsol, RPBE), 2 runs (108 to 109 atoms): 1,070 to 1,456 s each on 32 vCPUs (AMD EPYC, Intel Xeon).", "single points of a free atom or molecule in VASP, in several spin states (r²SCAN, r²SCAN+rVV10, PBEsol, RPBE) (1 atoms): 267 s on 16 vCPUs (AMD EPYC).", "r²SCAN single point in VASP, with Bader's charges by critic2 (108 atoms): 309 s on 32 vCPUs (AMD EPYC)."]}